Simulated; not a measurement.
{"formula": "AuGaCr4S8", "space_group": "F-43m", "property": "effective masses", "method": {"name": "r²SCAN without spin–orbit coupling or phonons, as the bare bands' conductivity masses, averaged over each edge's carriers at 300 K", "program": "The DFT code and BoltzTraP2 26.3.1", "known_error": "We have no test on magnets, whose masses depend strongly on the functional."}, "notes": ["The distance to the next band is the least at one k-point, among the states within 0.1 eV of the edge.", "The masses are averaged over magnetic domains.", "Spin–orbit coupling on its heavy atoms can change the masses markedly.", "The moments are held in their order, which a real crystal may have lost at 300 K. Another order, even of nearly the same energy, can halve or double a heavy mass.", "The remaining notes are on the crystal's structure and ground state.", "r²SCAN can choose the wrong magnetic order, or give one to a crystal that really has none."], "caution": "The crystal's structure or ground state is in some doubt; see the notes after the results.", "structure": {"cell": {"a": 10.072}, "sites": [["Au", "4a", 0, 0, 0], ["Ga", "4c", 0.25, 0.25, 0.25], ["Cr", "16e", 0.6279, 0.6279, 0.6279], ["S", "16e", 0.3829, 0.3829, 0.3829], ["S", "16e", 0.8615, 0.8615, 0.8615]], "relaxed_in": "r²SCAN", "starting_structure": "a guess, made by putting other elements into another crystal's structure, and relaxing or resizing it with learned potentials"}, "values": {"electron_mass_mₑ": 0.49, "electron_density_of_states_mass_mₑ": 0.45, "effective_density_of_conduction_states_at_300_K_per_cm3": 7.7e+18, "distance_to_the_next_conduction_band_of_its_spin_eV": 0.46, "hole_mass_mₑ": 2.7, "hole_density_of_states_mass_mₑ": 5.7, "effective_density_of_valence_states_at_300_K_per_cm3": 3.4e+20, "distance_to_the_next_valence_band_of_its_spin_eV": 0.0}, "ground_state": {"method": "r²SCAN", "program": "dft", "energy_above_hull_meV_per_atom": 7, "magnetic_order": "antiferromagnetic"}, "notes_on_the_results": {"notes": ["The magnetic cell is twice as large as the crystal's primitive cell. That folds the bands, so the next band can be the same one, brought from another wavevector.", "The remaining notes are on the crystal's structure and ground state.", "In its magnetic order, a distortion strains the crystal by up to 0.3%, which is averaged out in the structure that is given.", "Without a U, the gap in r²SCAN of a compound with moments on an open d shell can be several times too narrow."]}, "run_times": {"this_property": ["r²SCAN single point with band energies, 7 runs (28 atoms, 108 k-points, spin-polarised): from 30 s (bands at 1 k-point) to 9.3 min (bands at 320 k-points) on 16 vCPUs (AMD EPYC), summing to 22 min.", "BoltzTraP2, band interpolation and Boltzmann transport (28 atoms, 16 bands, 309 irreducible k-points): 7 s on 4 vCPUs (Intel Xeon).", "Together these used 5.9 vCPU-hours."]}}